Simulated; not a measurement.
{"reaction": "Ga(C2H5)(NH2)2 + NH3 → Ga(NH2)3 + C2H6", "what": "Protolysis in the gas: the NH2 of NH3 takes the place of C2H5 on Ga, and that leaves with its H.", "about": "One reaction of two uncharged molecules in the gas. The first is a precursor for atomic layer or chemical vapour deposition, a fragment of one or the product of its earlier exchanges, and the other a co-reactant, etchant, by-product or radical that it may meet. Such reactions run where doses overlap, and are only analogues of those on a surface. The reaction was listed by rule, so the same pair may react faster in another way, and its molecules may never have been made. Each is taken as a monomer, though some, such as BH3 and many of Al's, dimerise. Formulas show which atoms are joined, and no multiple bonds.", "method": {"program": "PySCF 2.15.1, in Gaussian basis sets with density fitting. Elements beyond Kr have scalar-relativistic core potentials, and lighter ones no relativity.", "search": "The learned potential OrbMol-v2 searched each molecule's shapes, conformers and spins. It sought the path from random guesses with the bonds half made, and by drawing the free molecules together, and followed each saddle down on both sides. Isomers of one complex are taken to interconvert freely.", "structures": "The lowest few forms of each molecule and the lowest path's saddles were relaxed in ωB97X-D3(BJ), in def2-TZVP with def2-SVP on C and H. So were that path's intermediates, and the reactants' complex and the deepest one where the potential binds them by over 34 kJ/mol, in one whole spin. That functional also gave the harmonic vibrations (by finite differences), the dipoles, the Mayer bond orders and the Hirshfeld charges, whose free atoms are spherical, spin-restricted Hartree–Fock ones.", "energies": "Single points on those structures in def2-TZVPD, with no counterpoise correction. ωB97M-V is the main method, and each molecule has the spin that is lowest in it. Open shells are unrestricted, and so is a singlet saddle, pair's complex or molecule with a partly filled d shell, where ωB97X-D3(BJ) finds that lower. Those states were tested for stability only in that functional, from which the others start. The d⁰ molecules of Cr, Ru and Os were tested too, unless a doubt says otherwise, but are taken as open shells only where all four functionals prefer that by 8 kJ/mol or more, since exact exchange favours it. Other singlet molecules are restricted and untested. r²SCAN has no exact exchange, and usually puts barriers too low. Spin–orbit coupling is left out, but for the levels of free O, OH and halogen atoms, which are from separate first-order PBE0 runs in our DFT code.", "CCSD(T)": "On restricted Hartree–Fock orbitals with a frozen core, in def2-TZVPP, plus MP2's change on going to def2-QZVPP. It isn't extrapolated to a complete basis. Transition metals' outer s and p shells, and the d shells of Ga to Br and In to I, are correlated in these valence bases with no counterpoise correction, which overbinds their saddles and complexes (by up to 26 kJ/mol, or 39%, in a few tests in MP2).", "thermal_terms": "Ideal gases at 1 bar, of rigid rotors with unscaled harmonic vibrations, each in one conformer. The entropy of modes under about 100 cm⁻¹ is damped by Grimme's formula. All the methods share these terms.", "rates": "Transition-state theory from the free reactants over each saddle, with Eckart's tunnelling. That is in series with their meeting, as hard spheres 5 Å across, and with the products' parting, by detailed balance with such a meeting (or for a single product, with its falling apart at kT/h). They're forward rates, in the limit of high pressure, with any complex in a steady state. An error of 10 kJ/mol changes one eightfold at 300 °C. The shared entropies' error can be tenfold too, and isn't in the spread."}, "known_errors": ["Against measurements on small molecules, ωB97M-V missed three of our five marks. Its reaction enthalpies are off by 7 kJ/mol on average (8%) in 27 cases with no transition metal, which passed, and by 20 (24%) in 14 with one, which missed. Its 16 rates of abstraction are off threefold on average, which passed. Its 12 other rates are off twentyfold, and their changes between like cases by 106%, which missed. The worst are its only two of transition metals: Ti(NMe2)4 with NH3 is ten million times too slow, for no known reason, and Fe(CO)4 with H2, which changes spin, 20,000 times too fast. Its 20 activation energies are off by 7 kJ/mol (42%), which missed. In that order CCSD(T), which lacks that Ti case, is off by 6%, 16%, elevenfold, eightfold and 21%. Four more cases have no calculated rate. Nearly all the rates are of silanes and germanes, and none is of Mo, W, Ru, Rh or Ir, nor of an exchange between centres, a silylation, an addition to an oxo or a transfer of O.", "In 47 random cases with a rate, most of them small, a separate search from other random starts gave one over ten times higher in 1 (2%), by 300,000 times, and over ten times lower in 2.", "DFT refines only the potential's lowest saddle for a stage, unless that fails. "], "molecules": {"Ga(C2H5)(NH2)2": {"spin": "singlet", "reacting_bonds": ["Ga–C 1.96 Å, order 1.03"], "charges_e": ["Ga +0.52"], "dipole_D": 0.12, "symmetry_number": 1}, "NH3": {"spin": "singlet", "reacting_bonds": ["H–N 1.01 Å, order 1.00"], "dipole_D": 1.7, "symmetry_number": 3}, "Ga(NH2)3": {"spin": "singlet", "reacting_bonds": ["Ga–N 1.82 Å, order 1.15"], "charges_e": ["Ga +0.57"], "dipole_D": 0.43, "symmetry_number": 1}, "C2H6": {"spin": "singlet", "reacting_bonds": ["H–C 1.10 Å, order 0.98"], "dipole_D": 0.0, "symmetry_number": 6}}, "reaction_enthalpy_at_298_K_kJ_mol": {"ωB97M-V": -44.2, "PW6B95-D3(BJ)": -45.8, "PBE0-D3(BJ)": -42.3, "r²SCAN-D4": -45.4, "CCSD(T)": -44.8, "range": "3.5 kJ/mol, 8% of their mean size", "signs": "agree"}, "of_which_zero_point_kJ_mol": 1.7, "reaction_entropy_at_298_K_J_mol_K": 3.0, "ωB97M-V_reaction_free_energy_at_1_bar_kJ_mol": {"100 °C": -45.9, "200 °C": -47.0, "300 °C": -48.2, "400 °C": -49.5}, "paths": [{"whole_spin": "singlet", "tries": 208, "path": "The lowest found. A lower one may exist.", "stages": [{"saddle_between": "the reactants' complex and the products' complex, by descents on the potential, whose saddle is like this one", "imaginary_mode_cm-1": "1592i", "enthalpy_over_the_free_reactants_at_298_K_kJ_mol": {"ωB97M-V": 106.5, "PW6B95-D3(BJ)": 107.4, "PBE0-D3(BJ)": 93.3, "r²SCAN-D4": 87.5, "CCSD(T)": 107.7, "range": "20.2 kJ/mol, 20% of their mean size", "signs": "agree"}, "of_which_zero_point_kJ_mol": -3.9, "entropy_at_298_K_J_mol_K": -155.6, "parting": ["Ga–C 2.24 Å, order 0.52", "H–N 1.32 Å, order 0.41"], "forming": ["Ga–N 2.00 Å, order 0.65", "H–C 1.44 Å, order 0.43"], "other_bonds_between_the_two": ["Ga–H 1.86 Å, order 0.14"], "charge_on_the_first_reactants_atoms_e": -0.02, "structure_Å": "Ga 0.00 0.00 0.00; C -0.66 2.14 -0.13; H -0.37 2.87 -0.90; H 0.12 2.27 0.64; C -2.04 2.46 0.45; H -2.83 2.34 -0.31; H -2.11 3.49 0.84; H -2.29 1.77 1.28; N 1.85 0.01 0.03; H 2.33 0.55 -0.68; H 2.31 -0.88 0.13; N -0.91 -0.97 1.28; H -1.91 -0.90 1.31; H -0.55 -0.94 2.22; N -0.95 -0.02 -1.76; H -0.42 -0.16 -2.61; H -1.84 -0.50 -1.83; H -0.89 1.16 -1.15"}], "lowest_complexes_found": [{"what": "the reactants' complex", "enthalpy_over_the_free_reactants_at_298_K_kJ_mol": {"ωB97M-V": -56.4, "PW6B95-D3(BJ)": -51.2, "PBE0-D3(BJ)": -57.6, "r²SCAN-D4": -58.9, "range": "7.7 kJ/mol, 14% of their mean size", "signs": "agree"}, "entropy_at_298_K_J_mol_K": -142.2, "parting": ["Ga–C 1.98 Å, order 1.01", "H–N 1.01 Å, order 0.97"], "forming": ["Ga–N 2.17 Å, order 0.40", "H–C 3.28 Å, order 0.00"], "charge_on_the_first_reactants_atoms_e": -0.25}]}], "rates": {"°C": [100, 200, 300, 400], "log10_rate_constant_cm3_per_molecule_and_s": {"ωB97M-V": [-28.5, -25.5, -23.5, -22.0], "PW6B95-D3(BJ)": [-28.6, -25.6, -23.6, -22.1], "PBE0-D3(BJ)": [-26.6, -24.1, -22.3, -21.0], "r²SCAN-D4": [-25.8, -23.4, -21.8, -20.5], "CCSD(T)": [-28.6, -25.7, -23.6, -22.1], "range": [2.8, 2.3, 1.8, 1.6]}, "ωB97M-V_log10_chance_per_collision": [-19.2, -16.4, -14.3, -12.9], "ωB97M-V_limited_at_300_°C_by": "a saddle", "ωB97M-V_tunnelling_factor_at_the_highest_saddle": [9.4, 3.3, 2.1, 1.7]}, "run_times": ["search over shapes, conformers and spins, with the learned potential OrbMol-v2, 4 runs (4 to 14 atoms): 12 to 56 s each on 4 vCPUs (AMD EPYC, Intel Xeon).", "ωB97X-D3(BJ) relaxations and vibrations, and single points in four functionals, in PySCF, 2 runs (10 to 14 atoms): 228 to 301 s each on 8 vCPUs (AMD EPYC).", "ωB97X-D3(BJ) relaxations and vibrations, and single points in four functionals, in PySCF, 2 runs (4 to 8 atoms): 16 to 34 s each on 4 vCPUs (AMD EPYC).", "search for a reaction's path, with the learned potential OrbMol-v2, 2 runs (18 atoms): 335 to 500 s each on 16 vCPUs (AMD EPYC).", "ωB97X-D3(BJ) saddle search and vibrations, and single points in four functionals, in PySCF (18 atoms): 929 s on 8 vCPUs (Intel Xeon).", "ωB97X-D3(BJ) relaxation of a complex, its vibrations, and single points in four functionals, in PySCF (18 atoms): 735 s on 8 vCPUs (Intel Xeon).", "CCSD(T) in a triple-zeta basis, and MP2 in that and a quadruple-zeta one, in PySCF, 2 runs (14 to 18 atoms): 1,400 to 1,800 s each on 16 vCPUs (AMD EPYC).", "CCSD(T) in a triple-zeta basis, and MP2 in that and a quadruple-zeta one, in PySCF, 2 runs (4 to 8 atoms): 8 to 32 s each on 4 vCPUs (AMD EPYC, Intel Xeon).", "CCSD(T) in a triple-zeta basis, and MP2 in that and a quadruple-zeta one, in PySCF (10 atoms): 412 s on 8 vCPUs (AMD EPYC)."]}